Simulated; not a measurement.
{"property": "binding of a point defect to a dislocation", "host": "Ir", "host_structure": "fcc", "dislocation": "1/2⟨110⟩ edge dislocation", "burgers_vector": "1/2⟨110⟩, 2.71 Å long", "line": "⟨112⟩", "glide_plane": "{111}", "defect": "Sc in place of Ir", "series": ["Substitutes for Ir, and its vacancy, at the 1/2⟨110⟩ edge dislocation in Ir, by defect", "Sc in place of Ir at the dislocations of Ir, by dislocation", "Substitutional Sc at the 1/2⟨110⟩ edge dislocation in fcc elements, by host"], "definition": "The defect's energy in the perfect crystal less that at its best place found at the core, each over the same cell without it, so that a positive value means attraction. The defect is defined by the atoms added and removed, and may take any shape.", "cell": "A periodic cell of 744 atoms, 9.4 Å long along the line, has two straight dislocations of opposite sign. Each lies 24 Å from the nearest other, and the cell was strained to cancel its mean normal stresses across the line, which leaves shear stresses of up to 1.7 GPa. Like dislocations repeat every 42 Å on a glide plane, which makes a split or spread core narrower than a lone one. One dislocation takes the defect.", "method": "Plane-wave PAW DFT in our DFT code, at 0 K, with no vibrations or spin–orbit coupling. Every run has a cutoff of 330 eV (the middle of its fade, and below the program's default for many elements), with our DFT code's larger frozen core for Ir, and Gaussian smearing of 0.25 eV. PBEsol relaxed the structures, at its own lattice. The values in r²SCAN and RPBE are single points on those, scaled to each one's own volume. Each supercell's energy follows our DFT code's search for lower electronic states, magnetic ones included. The reference is a perfect supercell of 288 atoms with the same length along the line. Forces are under 0.02 eV/Å, with the atoms over 11 Å across the line from the defect held, on a 1×1×2 k-mesh that is shifted by a quarter step. Half-shifted meshes of 2×2×7 and 3×3×7 in the two cells, run from the same moments with no new search, change PBEsol's binding by -0.04 eV, which is added to each method's value. They also decide between places within 0.08 eV.", "search": "At the core the learned potential PET-MAD made 47 relaxations, from unlike sites and from random leaps. DFT relaxed 6 structures: the lowest of those and some sites picked for their strain or bonding. The perfect crystal was searched likewise, with 1 in DFT.", "known_errors": "This kind of calculation narrowly missed its check against measurements. r²SCAN gave 9 of 13 bindings within a factor of 1.5 (median error 18%), while H in Al, N in Fe, O in Ta and Ag in Al were 36 to 70% too weak. Differences between like cases had 13 of 16 signs right, but a median error of 53%, where 50% was allowed. That covers only the hosts Al, Fe, Ni, Cu, Ag, Ta and W. In a test with embedded-atom potentials, this cell bound a vacancy 16% more strongly in Al and 26% more strongly in Cu than a cell over twice as wide. In 5 DFT repeats, a line at least half as long again changed the binding by 0.015 eV (3%) on average. In 11 random cases, a search twice as wide and from another seed changed none by over 0.03 eV (3%). On nine bindings in Al, Cu, Mo and W, eight of them in smaller cells, r²SCAN in VASP differed by 0.012 eV (2%) on average, and by at most 0.035 eV (9%). On 27 in Al, Nb and Ta it differed by 0.029 eV (4%) on average, and most for Fe, whose moments differed too: by 0.12 eV (14%) in Ta, and by 0.23 eV in Nb, where our DFT code found no binding. In 58 tests of r²SCAN, PBEsol and RPBE on small cells, these settings gave forces within 0.5% of those at 600 eV with the default cores.", "binding_energy_eV": {"PBEsol": 0.95, "r²SCAN": 1.03, "RPBE": 0.94}, "agreement": "All find attraction. They span 0.09 eV, or 9% of their mean size.", "by_place": {"about": "PBEsol's binding at each unlike place that it relaxed, on the relaxations' mesh, plus the finer meshes' change of the best place's binding. So the other rows can be 0.1 eV off.", "columns": ["x from the core's middle (Å)", "y", "the clean site's volume (% over the crystal's)", "nearest atoms", "binding (eV)"], "rows": [[-3.2, 1.3, 8.3, "13 Ir at 2.65–3.25 Å", 0.95], [2.7, 1.3, 8.0, "13 Ir at 2.65–3.28 Å", 0.95], [-4.6, 1.3, 7.9, "13 Ir at 2.66–3.13 Å", 0.87], [18.2, -0.3, 0.0, "12 Ir at 2.72–2.74 Å", 0.0, "between the dislocations"], [3.7, -3.2, -3.4, "12 Ir at 2.61–2.76 Å", -0.15], [-4.1, -0.8, -2.1, "12 Ir at 2.58–3.19 Å", -0.16]]}, "structures_in_PBEsol": {"about": "Of the main states. Atoms are given in Å from the guest, with z along the line, and at the core y normal to {111}. The crystal's nearest neighbours are 2.71 Å apart. A Löwdin charge depends on its basis, and suits only a comparison of the two places.", "clean_core": {"atoms_unlike_the_crystal's_by_common_neighbour_analysis_in_4.69_ang_of_line": {"hcp": 8, "other": 9}}, "at_the_core": {"ang_from_the_core's_middle": 3.4, "side": "away from the extra half-plane (stretched)", "clean_site's_Voronoi_volume_percent_over_the_crystal's": 8.3, "nearest_atoms": "13 Ir at 2.65–3.25 Å", "ang_off_its_site": 0.06, "host_atoms_that_moved_over_0.3_bonds": 0, "Lowdin_charge_e": 0.23, "moment_added_to_the_cell_muB": 0.0, "atoms": ["Sc 0.00 0.00 0.00", "Ir 0.41 -2.29 -1.27", "Ir -1.47 2.23 0.55", "Ir 1.53 2.17 0.64", "Ir -0.91 -2.29 1.19", "Ir -1.72 0.03 2.16", "Ir -0.01 2.15 -1.78", "Ir 1.56 0.02 -2.33", "Ir 1.63 0.03 2.44", "Ir 1.67 -2.18 1.08", "Ir 3.00 0.02 0.02", "Ir -1.64 0.06 -2.55", "Ir -3.06 0.14 -0.24", "Ir -2.15 -2.16 -1.14", "Ir -0.05 2.10 2.89", "Ir 2.96 -2.23 -1.28", "Ir 2.95 2.16 -1.70"]}, "in_the_perfect_crystal": {"nearest_atoms": "12 Ir at 2.72–2.73 Å", "ang_off_its_site": 0.0, "host_atoms_that_moved_over_0.3_bonds": 0, "Lowdin_charge_e": 0.12, "moment_added_to_the_cell_muB": 0.0, "atoms": ["Sc 0.00 0.00 0.00", "Ir -1.36 0.00 -2.36", "Ir 1.36 0.00 2.36", "Ir -1.36 0.00 2.36", "Ir 1.36 0.00 -2.36", "Ir 0.00 -2.23 1.58", "Ir 0.00 2.23 -1.57", "Ir 1.36 -2.23 -0.79", "Ir -1.36 2.23 0.79", "Ir 2.73 0.00 0.00", "Ir -1.36 -2.23 -0.79", "Ir 1.36 2.23 0.79", "Ir -2.73 0.00 0.00", "Ir 2.70 2.21 -1.56", "Ir -2.70 2.21 -1.56", "Ir 2.70 -2.21 1.56", "Ir -2.70 -2.21 1.56", "Ir 0.00 -2.20 -3.12", "Ir 0.00 2.20 3.12"]}}, "run_times": ["PBEsol relaxation of the host alone in the dipole's cell, with a search for lower electronic states, in our DFT code (744 atoms): 332 s on one H200.", "a search of a defect's sites and shapes, with the learned potential PET-MAD, 2 runs (288 to 744 atoms): 94 to 243 s each on 16 vCPUs (AMD EPYC).", "PBEsol relaxation of the defect in the dipole's cell, with a search for lower electronic states, in our DFT code, 6 runs (744 atoms): 313 to 354 s each on one H100.", "PBEsol single point of the host alone in the dipole's cell, on a finer mesh, in our DFT code (744 atoms): 432 s on one H100.", "PBEsol single point of the defect in the dipole's cell, on a finer mesh, in our DFT code, 2 runs (744 atoms): 851 to 865 s each on one H100.", "r²SCAN single point of the defect in the dipole's cell, with a search for lower electronic states, in our DFT code (744 atoms): 452 s on one H100.", "r²SCAN single point of the host alone in the dipole's cell, with a search for lower electronic states, in our DFT code (744 atoms): 437 s on one H100.", "RPBE single point of the defect in the dipole's cell, with a search for lower electronic states, in our DFT code (744 atoms): 276 s on one H100.", "RPBE single point of the host alone in the dipole's cell, with a search for lower electronic states, in our DFT code (744 atoms): 259 s on one H100.", "PBEsol relaxation of the host alone in the perfect supercell, with a search for lower electronic states, in our DFT code (288 atoms): 1,248 s on 16 vCPUs (AMD EPYC).", "PBEsol relaxation of the defect in the perfect supercell, with a search for lower electronic states, in our DFT code (288 atoms): 2,461 s on 16 vCPUs (Intel Xeon).", "PBEsol single point of the host alone in the perfect supercell, on a finer mesh, in our DFT code (288 atoms): 49 s on one H200.", "PBEsol single point of the defect in the perfect supercell, on a finer mesh, in our DFT code (288 atoms): 1,151 s on 60 vCPUs (AMD EPYC).", "r²SCAN single point of the defect in the perfect supercell, with a search for lower electronic states, in our DFT code (288 atoms): 55 s on one H100.", "r²SCAN single point of the host alone in the perfect supercell, with a search for lower electronic states, in our DFT code (288 atoms): 2,017 s on 16 vCPUs (AMD EPYC).", "RPBE single point of the defect in the perfect supercell, with a search for lower electronic states, in our DFT code (288 atoms): 32 s on one H100.", "RPBE single point of the host alone in the perfect supercell, with a search for lower electronic states, in our DFT code (288 atoms): 1,355 s on 16 vCPUs (AMD EPYC)."]}